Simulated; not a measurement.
{"film": "amorphous In–Ga–Zn oxide (In:Ga:Zn = 2:1:2)", "defect": "a doubly ionised oxygen vacancy", "series": "Oxygen vacancies in whole cells of amorphous In–Ga–Zn oxides, from film to film", "method": "Plane-wave PAW DFT in our DFT code, at the one k-point (¼, ¼, ¼) and at the film's own fixed lattice. r²SCAN found the structures, with the middle of a smooth cutoff at 330 eV in the searches and then at 540 eV. HSE06, DD-PBE0 and HISS are single points at those structures, at 510 eV. DD-PBE0 has 1/ε∞ = 0.265 of exact exchange, by the film's calculated ε∞, and HISS is a double range-separated hybrid. An even number of electrons was relaxed without spin, and then tested for a lower magnetic state in r²SCAN, but not in the hybrids. \"HSE06, relaxed\" has each structure converged again in HSE06. The search alone was at the k-point (½, ½, ½). A site is named by the metals about its O in the perfect film. A vacancy's site is the O's place that is left over when all O are matched to those by the least movement. The vacancy was relaxed at every O, and again with each near O halfway into it. Further starts came from a learned potential, which relaxed nine hard shakes at every O, and annealed the 16 lowest sites for 16 ps at up to 900 K. The neutral vacancy was relaxed at every O and about the lowest ionised forms, with metals drawn together, but had no anneal of its own, which may raise the level. A neutral form counts only if it keeps its electrons, though one that gives them to the conduction band may lie lower. A minimum or a hop wasn't kept if its atoms that move over 0.5 Å (16 or more, for a neutral form) form a chain across the cell, and so join their own images. A glass can relax for good when it's disturbed. So at low or limiting minima the defect was undone and the film relaxed, and any gain of over 0.05 eV was added back there, and at each minimum that is nearer to that film than to the first. That test can miss a gain, so a low site may still owe some of its depth to one. It can also find a gain that a form hadn't taken, which puts that form too high. A vacancy's O was put back in its own place and in other holes, 24 of them for the lowest sites. Hops between those minima were then tried in rounds, the likeliest to carry the flow first, by nudged elastic bands, and each saddle was converged and relaxed down both sides. It gets the lesser of their gains, and lies no lower than either. A converged elastic band also joins its own ends, at its top, and a low one that failed to was run longer, with twice the images. A band can step over a narrow saddle or a gain, or pass through a minimum or a hop that spans the cell, and so may join its ends too low. A minimum's chain across the cell was counted from the first film. But once the search had ended, up to two refused minima of charge +2 were tested further, if they lay over 0.05 eV under the lowest and had no chain as counted from a film that had relaxed for good. Each was kept if it stayed that low after more tests for a gain, and also after allowing for its change against plain vacancies in a cell four times as large. A gain that those tests found was also added back at any kept minimum that is nearer to its film than to every earlier one. The long-range barrier is the top of the lowest way that was found from a site to its own periodic image, over the cell's lowest site, without the zero-point energy. The diffusivity D is that of one defect in equilibrium on the whole periodic network, as the mean of three axes. The search aims at the lowest way in any direction, so D is often that of one channel, which repeats from cell to cell. Rates are from harmonic transition-state theory with quantum modes and no thermal expansion, times Skodje and Truhlar's tunnelling factor for a parabolic barrier. A prefactor is one saddle's rate divided by exp(−barrier/kT), so it includes the zero-point energy, which the barrier leaves out. Every method's rate has r²SCAN's prefactor, in which any other mode within 15 cm⁻¹ of zero counts as 15. The modes are the whole cell's, at the search's settings. A site's share of the time includes its vibrations' free energy, and a rate from the lowest site counts only for that site's share. Only the sites and saddles that matter most were converged at 540 eV, and have their own hybrids and modes. The rest keep the search's energies, moved as those moved on average, though a hybrid can reorder them by a few tenths of an eV. A linear fit of ours, of the hybrids' energies to interatomic distances, then picked any further minima of charge +2 that a hybrid might put under the lowest, and up to three of those were converged too. One was passed over if it lay in another relaxed film, or if its own or a neighbour's undoing showed a gain in r²SCAN, or by that fit one of over half its depth in a hybrid. No value is the fit's. It also picked saddles to converge, where their assumed heights made a hybrid's way across seem too low or too high. A step's free energy is never taken as lower than that of either end. Where unconverged minima more than halved D in that way, the weightiest were converged too. A missed hop would make D too low, and a missed deeper site too high. A real film also has rarer and deeper sites than one cell, and other defects that trap, so fewer defects should move more slowly there. A formation energy has the Fermi level at the same method's conduction edge, with the atoms at rest, counts O from ½O₂ and H from ½H₂, and has Kumagai and Oba's correction for a charge's images, as the mean over the cell's converged structures at that charge. The level is the Fermi level at which the lowest forms that were found at the two charges tie, wherever they lie in the cell. It's counted from that edge, so one in the gap is negative. D is the vacancy's, as the net flow of O that it carries, and not a tracer's. D at the edge is for the Fermi level at the conduction edge, if the ionised vacancy freely becomes the cell's lowest neutral one, which is assumed not to move. That one's hops would raise it, and a lower neutral form would lower it. It leaves out the charge +1, and the change in vibrations between those two. In, Ga and Zn count as bonded to O within 2.65, 2.35 and 2.5 Å, and to H within 2.45, 2.2 and 2.25. A bond to O is broken or made if it passes that by 0.15 Å on both sides.", "film's_making": "The film is modelled by 7 cubic, periodic and stoichiometric cells of 161 atoms, with no surface and no hydrogen of their own. A learned potential cooled each from a melt, at 10 K/ps from 1,900 to 700 K, at no pressure. 1 more of this film's cells was dropped for beginning to crystallise. r²SCAN relaxed the cells to zero pressure, though a cube keeps a shear stress of about 1 GPa, and aged them: it put a vacancy (neutral, and +2) or a proton at each O, or a hydride beside each metal atom, relaxed, undid that and relaxed again, and kept any form that was over 0.04 eV lower with no O–O or metal–metal bond. A wider search can still find lower ones. A sputtered or ALD film isn't made so, and its structure may differ.", "known_errors": "An ionised vacancy's change fills much of so small a cell, so one cell's figures are rough. In six cells of different compositions, r²SCAN's search went on with more starts at every O, about 65% more hops and a longer anneal at 1,000 K. That found a lower way across in three, by 0.10 to 0.32 eV, and moved the barrier by 0.13 eV (root mean square; 9%) and D at 300 °C by 0.9 of a decade. In 12 cells the lowest site and the two weightiest saddles were converged again in a cell eight times as large, in r²SCAN at the lower cutoff and with no new search. The heights of 19 saddles moved by 0.27 eV (root mean square; 19% of the mean barrier), and by up to 0.8, while 5 didn't converge. None of those cells was of lowered density. A minimum that is nearer to several relaxed films than to the first takes the greatest of their gains, which may be too much. At the search's own sites every method takes r²SCAN's gain, which the lowest has in about a third of the cells. Some of a site's depth in a hybrid may be a gain of the film's that r²SCAN lacks. The remaining tests were of single hops in such films. At the full cutoff and with opposite finite differences, 12 hops' r²SCAN prefactors moved by 0.08 of a decade (root mean square; 20%), but the harmonic approximation itself wasn't tested. At the same structures, 31 r²SCAN barriers differed in VASP by 0.05 eV (root mean square; 6%). Against the RPA at the same structures, 36 barriers of defects with H were on average 12% lower in r²SCAN, and 7 to 8% in HSE06 and DD-PBE0, while HISS's scattered by 12%. For 24 of bare vacancies, the root mean square difference was 5% in HSE06 and DD-PBE0, 10% in r²SCAN and 14% in HISS.", "lab_check": "We found no measured barrier or rate that is known to be this defect's, so these values are unchecked. Models of films' anneals and transistors' drift that were built on like calculations have missed their tests against measurements.", "cell": {"name": "cell 4", "atoms": "In28 Ga14 Zn28 O91", "side_Å": 12.72, "film's_density_g/cm³": 6.03, "defects_per_cm³": "5e+20"}, "search": "682 relaxations and 630 tried hops gave 561 minima and 287 saddles that were kept. Of those, 5 sites and 5 tops were converged at 540 eV and kept, which in r²SCAN at 300 °C have 96% of the defect's time and 87% of the resistance. The main ones are given.", "lowest_sites": [{"site": "O 128 (InZn3)", "film's_change": {"furthest_move": "Zn by 1.86 Å", "move_over_0.5_Å": "7 Zn, 13 O and 3 In", "bonds_broken": "6 In–O, 1 Ga–O and 9 Zn–O", "bonds_made": "3 In–O and 10 Zn–O"}, "over_the_lowest_eV": {"r²SCAN": 0.0, "HSE06": 0.0, "DD-PBE0": 0.0, "HISS": 0.0, "HSE06, relaxed": 0.0}, "share_of_the_defect's_time_in_r²SCAN": {"100 °C": "68%", "400 °C": "38%"}, "notes": ["Here or in a minimum beside it the film itself has relaxed for good, for which 0.60 eV, from the search, was added to every method's energy."]}, {"site": "O 115 (In2Zn)", "film's_change": {"furthest_move": "Zn by 2.31 Å", "move_over_0.5_Å": "3 Zn, 5 O and 1 In", "bonds_broken": "1 In–O and 4 Zn–O", "bonds_made": "2 In–O and 4 Zn–O"}, "over_the_lowest_eV": {"r²SCAN": 0.06, "HSE06": 0.25, "DD-PBE0": 0.27, "HISS": 0.53, "HSE06, relaxed": 0.24}, "share_of_the_defect's_time_in_r²SCAN": {"100 °C": "7%", "400 °C": "4%"}}, {"site": "O 128 (InZn3)", "film's_change": {"furthest_move": "O by 1.31 Å", "move_over_0.5_Å": "13 O, 5 Zn and 1 In", "bonds_broken": "7 In–O, 1 Ga–O and 6 Zn–O", "bonds_made": "3 In–O and 8 Zn–O"}, "over_the_lowest_eV": {"r²SCAN": 0.08, "HSE06": 0.04, "DD-PBE0": 0.04, "HISS": 0.04, "HSE06, relaxed": 0.04}, "share_of_the_defect's_time_in_r²SCAN": {"100 °C": "24%", "400 °C": "43%"}, "notes": ["Here or in a minimum beside it the film itself has relaxed for good, for which 0.60 eV, from the search, was added to every method's energy."]}], "lowest_way_across_in_r²SCAN": {"steps": 10, "sites": "O 130 (InGaZn3), O 76 (In2GaZn), O 71 (InZn2), O 134 (In2GaZn), O 128 (InZn3), O 130 (InGaZn3)"}, "limiting_steps": [{"step": "the film rearranges about the defect", "top": "a saddle", "sites": ["InGaZn3"], "O_moves_Å": 0.61, "film's_change": {"furthest_move": "In by 0.67 Å", "move_over_0.5_Å": "1 In and 1 O", "bonds_broken": "1 In–O and 1 Zn–O", "bonds_made": "1 In–O"}, "moving_O's_metals": "Zn at 1.89 Å (4 O), Zn at 1.97 Å (4 O), In at 2.12 Å (5 O)", "atoms_within_3.5_Å_of_the_moving_O_xyz": "O 0.00 0.00 0.00; Zn -1.67 -0.64 -0.62; Zn 0.96 -1.70 0.21; In 0.32 2.10 -0.06; O 2.38 1.64 0.19; O -0.19 2.12 1.96; O 1.94 -1.58 -1.58; O -0.28 1.96 -2.22; O 1.66 -1.38 2.09; O -2.73 -0.71 1.05; In 0.28 0.09 3.00; In 2.84 0.36 -1.39; O -0.28 -3.20 0.50; O -2.64 -0.19 -2.23", "imaginary_wavenumber_cm⁻¹": 43, "over_the_lowest_site_eV": {"r²SCAN": 1.45, "HSE06": 1.5, "DD-PBE0": 1.53, "HISS": 1.74, "HSE06, relaxed": 1.5}, "prefactor_from_r²SCAN's_lowest_site_THz": {"100 °C": 41.0, "200 °C": 36.0, "300 °C": 33.0, "400 °C": 32.0}, "share_of_the_network's_resistance_in_r²SCAN": {"100 °C": "81%", "400 °C": "56%"}, "sets_the_barrier_in": ["r²SCAN"]}, {"step": "O moves into the vacancy", "top": "a saddle", "sites": ["In2GaZn", "In2Ga2"], "O_moves_Å": 1.81, "film's_change": {"furthest_move": "O by 1.81 Å", "move_over_0.5_Å": "6 O and 1 Ga", "bonds_broken": "2 In–O, 2 Ga–O and 2 Zn–O", "bonds_made": "2 In–O and 1 Ga–O"}, "moving_O's_metals": "Ga at 1.82 Å (4 O), In at 2.04 Å (6 O), Zn at 2.39 Å (5 O)", "atoms_within_3.5_Å_of_the_moving_O_xyz": "O 0.00 0.00 0.00; Ga 1.61 0.79 -0.34; In -0.98 -1.79 -0.02; Zn -1.70 1.23 1.14; O -1.45 2.13 -0.61; Ga -1.66 0.76 -2.01; O 2.66 -0.55 0.45; O 1.41 2.23 0.86; Ga 1.70 -0.74 2.13; O -2.45 -0.77 -1.27; O -2.38 -0.71 1.46; O 1.83 1.56 -2.02; O 0.27 -2.81 -1.40; O 0.08 -1.13 3.11; O -0.71 1.94 2.68; O -0.17 -3.25 1.27", "imaginary_wavenumber_cm⁻¹": 172, "over_the_lowest_site_eV": {"r²SCAN": 1.58, "HSE06": 1.57, "DD-PBE0": 1.59, "HISS": 1.78, "HSE06, relaxed": 1.58}, "prefactor_from_r²SCAN's_lowest_site_THz": {"100 °C": 280.0, "200 °C": 230.0, "300 °C": 210.0, "400 °C": 200.0}, "share_of_the_network's_resistance_in_r²SCAN": {"100 °C": "5%", "400 °C": "18%"}}, {"step": "the film rearranges about the defect", "top": "a saddle", "sites": ["Ga2Zn"], "O_moves_Å": 1.05, "film's_change": {"furthest_move": "O by 1.05 Å", "move_over_0.5_Å": "4 O, 1 Ga and 1 In", "bonds_broken": "1 In–O and 1 Ga–O", "bonds_made": "2 In–O, 2 Ga–O and 1 Zn–O"}, "moving_O's_metals": "Ga at 1.90 Å (5 O), Zn at 1.93 Å (5 O), In at 2.15 Å (6 O)", "atoms_within_3.5_Å_of_the_moving_O_xyz": "O 0.00 0.00 0.00; Ga -1.64 0.93 -0.21; Zn 0.30 -1.74 -0.77; In 1.99 0.34 0.74; Ga -0.86 -0.12 2.45; O -2.28 -0.11 1.28; In 0.52 1.21 -2.52; O 2.31 0.68 -1.54; O 1.93 -1.84 1.11; O -0.61 -1.03 -2.65; O 1.58 2.43 0.56; O -1.21 2.04 -1.80; O 1.07 0.41 2.76; O -1.77 2.47 1.04; O -2.99 0.09 -1.22; O 2.01 -2.05 -1.94", "imaginary_wavenumber_cm⁻¹": 112, "over_the_lowest_site_eV": {"r²SCAN": 1.42, "HSE06": 1.45, "DD-PBE0": 1.47, "HISS": 1.71, "HSE06, relaxed": 1.44}, "prefactor_from_r²SCAN's_lowest_site_THz": {"100 °C": 8.3, "200 °C": 6.8, "300 °C": 6.1, "400 °C": 5.8}, "share_of_the_network's_resistance_in_r²SCAN": {"100 °C": "4%", "400 °C": "4%"}}, {"step": "the film rearranges about the defect", "top": "a saddle", "sites": ["InGaZn3", "InGa2"], "O_moves_Å": 0.45, "film's_change": {"furthest_move": "O by 1.05 Å", "move_over_0.5_Å": "2 O and 1 Ga", "bonds_broken": "1 In–O and 1 Ga–O", "bonds_made": "1 Ga–O and 2 Zn–O"}, "moving_O's_metals": "Zn at 1.89 Å (4 O), Zn at 1.99 Å (4 O), In at 2.09 Å (5 O)", "atoms_within_3.5_Å_of_the_moving_O_xyz": "O 0.00 0.00 0.00; Zn -1.56 -1.07 0.02; Zn 1.35 -1.46 0.13; In 0.01 1.52 1.44; Ga -0.38 0.32 -2.38; O 1.33 -0.24 -2.19; Zn 2.21 1.09 -0.95; O 1.04 2.51 -0.14; O -0.32 -2.70 0.13; O -1.39 1.75 -1.97; O -2.28 -1.09 1.86; O 1.59 -1.73 2.11; O -1.47 -1.18 -2.71; O -0.11 0.56 3.28; O -1.83 2.39 1.42", "imaginary_wavenumber_cm⁻¹": 102, "over_the_lowest_site_eV": {"r²SCAN": 1.47, "HSE06": 1.44, "DD-PBE0": 1.46, "HISS": 1.59, "HSE06, relaxed": 1.45}, "prefactor_from_r²SCAN's_lowest_site_THz": {"100 °C": 3.2, "200 °C": 3.0, "300 °C": 3.0, "400 °C": 2.9}, "share_of_the_network's_resistance_in_r²SCAN": {"100 °C": "3%", "400 °C": "2%"}, "sets_the_barrier_in": ["HSE06", "DD-PBE0", "HISS", "HSE06, relaxed"]}], "long-range_barrier_eV": {"r²SCAN": 1.45, "HSE06": 1.44, "DD-PBE0": 1.46, "HISS": 1.59, "HSE06, relaxed": 1.45}, "its_range_across_methods": {"eV": 0.14, "percent_of_their_mean": 10}, "that_barrier_plus_the_lowest_site's_formation_energy_eV": {"r²SCAN": 2.98, "HSE06": 3.11, "DD-PBE0": 3.87, "HISS": 4.19, "HSE06, relaxed": 3.23}, "plainly_relaxed_vacancies_over_the_lowest_site_in_r²SCAN_eV": {"least": 0.28, "median": 1.67}, "level_(+2/0)_between_the_lowest_forms,_from_the_conduction_edge_eV": {"r²SCAN": 0.48, "HSE06": 0.25, "DD-PBE0": -0.11, "HISS": -0.09, "HSE06, relaxed": 0.21}, "diffusivity": {"100 °C": {"log10_of_D_in_cm²/s": {"r²SCAN": -20.3, "HSE06": -20.9, "DD-PBE0": -21.3, "HISS": -23.5, "HSE06, relaxed": -21.0}, "range_in_decades": 3.2, "log10_of_D_at_the_edge": {"r²SCAN": -20.3, "HSE06": -20.9, "DD-PBE0": -23.8, "HISS": -25.6, "HSE06, relaxed": -21.0}}, "200 °C": {"log10_of_D_in_cm²/s": {"r²SCAN": -16.3, "HSE06": -16.8, "HISS": -19.0, "HSE06, relaxed": -16.9}, "range_in_decades": 2.6, "log10_of_D_at_the_edge": {"r²SCAN": -16.3, "HSE06": -16.8, "DD-PBE0": -18.9, "HISS": -20.4, "HSE06, relaxed": -16.9}}, "300 °C": {"log10_of_D_in_cm²/s": {"r²SCAN": -13.7, "HSE06": -14.1, "DD-PBE0": -14.3, "HISS": -15.9, "HSE06, relaxed": -14.2}, "range_in_decades": 2.2, "log10_of_D_at_the_edge": {"r²SCAN": -13.7, "HSE06": -14.1, "HSE06, relaxed": -14.2}}, "400 °C": {"log10_of_D_in_cm²/s": {"r²SCAN": -11.9, "HSE06": -12.2, "DD-PBE0": -12.4, "HISS": -13.8, "HSE06, relaxed": -12.2}, "range_in_decades": 1.8, "log10_of_D_at_the_edge": {"r²SCAN": -11.9, "HSE06": -12.2, "DD-PBE0": -13.5, "HISS": -14.6, "HSE06, relaxed": -12.2}}}, "Arrhenius_fit_of_D": {"activation_energy_eV": {"r²SCAN": 1.4, "HSE06": 1.45, "DD-PBE0": 1.48, "HISS": 1.62, "HSE06, relaxed": 1.46}, "log10_of_D0_in_cm²/s": {"r²SCAN": -1.4, "HSE06": -1.3, "DD-PBE0": -1.3, "HISS": -1.6, "HSE06, relaxed": -1.3}}, "notes": ["The defect was undone at 36 minima of charge +2, and gains of up to 0.60 eV were added back at 38 of all 561. Without that, r²SCAN's barrier in the search would be 2.08 eV and not 1.47.", "At 1 of the converged sites and tops the run in relaxed HSE06 failed or moved away, so the HSE06 single point stands in, plus the others' mean change on relaxing."], "run_times": ["rough r²SCAN relaxations of a search, in our DFT code, 9 runs (161 atoms): 33 to 400 s each on 8 vCPUs (AMD EPYC).", "rough r²SCAN searches for saddles, from guesses or nudged elastic bands, with their descents, in our DFT code, 205 runs (160 atoms): 26 to 147 s each on one H200.", "rough r²SCAN searches for saddles, from guesses or nudged elastic bands, with their descents, in our DFT code, 5 runs (160 atoms): 63 to 114 s each on one H100.", "rough r²SCAN relaxations of a search, in our DFT code, 137 runs (161 atoms): 8 to 46 s each on one H200.", "rough r²SCAN relaxations of a search, in our DFT code (161 atoms): 26 s on one H100.", "r²SCAN relaxation and single point, in our DFT code, 5 runs (160 atoms): 13 to 17 s each on one H200.", "single points in HSE06, DD-PBE0, HISS, with the search for lower states, in our DFT code, 10 runs (160 atoms): 36 to 55 s each on one H200.", "HSE06 relaxation and single point, in our DFT code, 5 runs (160 atoms): 20 to 34 s each on one H200.", "the whole cell's rough r²SCAN force constants, by finite differences, in our DFT code, 10 runs (160 atoms): 105 to 156 s each on one H200.", "r²SCAN saddle search and single point, in our DFT code, 5 runs (160 atoms): 14 to 19 s each on one H200.", "HSE06 saddle search and single point, in our DFT code, 5 runs (160 atoms): 32 to 42 s each on one H200.", "the molecule O₂ in each method, in our DFT code (2 atoms): 48 s on one H200."]}